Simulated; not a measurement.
{"title": "Electromigration barriers: the divacancy in NiSi2", "crystal": {"formula": "NiSi2", "structure": "fluorite", "space group": "Fm-3m (225)", "note": "Which defect holds an excess of Si is unsure. ", "r²SCAN conventional cell's edges in Å, and its angles": [5.386, 5.386, 5.386, 90.0, 90.0, 90.0]}, "method": "Plane-wave PAW DFT in our DFT code, in a periodic cell of 96 sites, at the perfect crystal's lattice at 0 K, with no spin–orbit coupling or zero-point energy. The learned potential PET-MAD proposed the starting structures, and gives none of the values. Structures and vibrations are r²SCAN's, without spin, with 0.25 eV of Gaussian smearing and k-points about 0.21 Å⁻¹ apart. Energies are single points on an interpolated mesh that is three times as fine, extrapolated from 0.15 eV of smearing to none, each with a search for lower electronic and magnetic states at 0.41 Å⁻¹. PBEsol and RPBE take those structures, scaled to their own volumes of the crystal. The smooth cutoff's middle is 480 eV in r²SCAN and 360 eV in the others. Each energy is corrected to zero pressure, by r²SCAN's stress and bulk modulus. The vibrations of form 2 were run separately, in 6 minutes on an H100, and aren't among its listed runs.", "lab_check": "This method missed its lab check. The main method differed from the measured values of 12 energies of vacancies' formation and migration by 12% on average; 5 elements' activation energies of self-diffusion by 3% on average; 5 elements' diffusion coefficients at high temperatures by a factor of 6.9 on average (all too low); 7 tracers' activation energies in compounds by 27% on average (5 too high); and 4 tracers' diffusion coefficients in compounds by a factor of 110 on average (all too low). Those are in Al, Co, Cu, Mo, MoSi2, Ni2Si, Ni3Al, NiAl, TiAl and W, and we found no firm value for Ru, Rh or Ir. Only the compounds' tracers were outside our limits. Compounds were taken as exactly stoichiometric, though a slight excess of one element can move their energies by more than these misses.", "our_tests": "In r²SCAN, in five or six crystals of high symmetry, cells of over twice the size moved 24 single defects' formation energies by 2% on average (0.13 eV at most), and 10 vacancies' barriers by 2% (0.08 eV). One of those cells' 9 searches for an interstitial missed its lowest form, by 0.2 eV. Denser k-points moved such energies by under 1% on average, and prefactors by up to threefold. A second search, on another potential, repeated 20 of 20 defects' barriers, and VASP's single points differed on 13 by under 1% on average (0.04 eV at most). A search can still miss a lower form or route. ", "about": "As this defect travels it carries 1 Ni atom the other way and 1 Si atom the other way. A migration barrier is the highest saddle of the lowest route found on which the defect advances without end, over the lowest form that has the same atoms, which needn't lie on that route. How much it carries depends on its number too, so the activation energy adds its formation energy, with atoms taken from or given to the bulk. That is an effective energy at 300 °C, with the chemical potentials that the bulk's single defects set at the exact composition. Rates are from classical harmonic transition-state theory, with the forms in equilibrium with each other, and are poor for barriers under about 0.15 eV. All methods use r²SCAN's vibrations of all the free atoms, in which any mode under 1.0 THz counts as that, but for a saddle's unstable one. Diffusion is that of a walk on the listed hops. A hop with no prefactor of its own takes that of r²SCAN's limiting one, and a form with no vibrations of its own takes the entropy of r²SCAN's lowest. The walk's count of parallel paths can be threefold off. The temperatures stand for a working chip, an accelerated test and the hottest step in making its wiring, at zero pressure. The current's force isn't calculated here. Lengths are in Å, volumes in Å³, charges in e and moments in μB. Bader charges are rough, and are left out where the program found their basins unstable.", "search": {"about": "The potential tried hops of near atoms of either element into an empty site, and of two in a chain where one alone fell back. The defect had to stay within about 5 Å across, with at most three further misplaced atoms or empty sites. It sought no saddle over 7 eV. r²SCAN screened the likely hops by single points, and refined the lowest routes by climbing-image elastic bands.", "on the potential": {"forms": 75, "elastic bands": 219}, "in r²SCAN": {"single points": 19, "relaxations": 5, "elastic bands": 3}}, "effective formation energy of its lowest form, eV": {"r²SCAN": 1.14, "PBEsol": 1.53, "RPBE": 1.34, "spread": "0.40 eV, or 30% of their mean size"}, "binding energy of form 1 against its parts far apart (Si vacancy and Ni vacancy), in eV, positive if bound": {"r²SCAN": 0.08, "PBEsol": 0.08, "RPBE": 0.09}, "supercell": [[-10.7722, 0.0, 0.0], [0.0, 0.0, -10.7722], [0.0, -10.7722, 0.0]], "perfect crystal, in r²SCAN": {"Si": {"mean Bader charge": 0.49, "mean Bader volume": 12.9}, "Ni": {"mean Bader charge": -0.98, "mean Bader volume": 13.2}}, "forms, with energies over each method's lowest": [{"form": 1, "energy, eV": {"r²SCAN": 0.0, "PBEsol": 0.0, "RPBE": 0.0}, "in r²SCAN": {"parts": [{"part": "Si vacancy", "neighbours": {"Ni": "3 at 2.40", "Si": "6 at 2.60"}, "neighbours in the perfect cell": {"Ni": "4 at 2.33", "Si": "6 at 2.69"}, "neighbours' mean Bader charges": {"Ni": -0.89, "Si": 0.38}}, {"part": "Ni vacancy", "neighbours": {"Si": "3 at 2.16, 1 at 2.21, 3 at 2.24"}, "neighbours in the perfect cell": {"Si": "8 at 2.33"}, "neighbours' mean Bader charges": {"Si": 0.3}}], "the parts' distances from each other": [2.33], "structure": {"elements, in order": "Si63Ni31", "positions": [[-6.7431, -4.05, -4.0499], [-4.0391, -6.7334, -6.7335], [-1.3657, -4.0339, -4.034], [-1.3485, -4.0404, -6.7354], [-9.4262, -1.3529, -4.0473], [-9.4268, -1.3461, -6.7332], [-6.7269, -9.4448, -4.034], [-1.348, -6.7358, -4.0403], [-9.4268, -4.0484, -1.3513], [-9.4433, -4.0656, -4.0659], [-6.7273, -1.3455, -1.3451], [-9.4264, -6.7338, -1.3458], [-6.7268, -4.0337, -9.445], [-6.7586, -4.066, -6.7502], [-4.0386, -1.3451, -4.0343], [-4.0279, -1.3346, -6.7364], [-1.3404, -9.4199, -4.048], [-1.2287, -9.3094, -6.7989], [-9.4364, -6.7435, -4.1351], [-6.7592, -6.7504, -4.0657], [-4.038, -4.0344, -1.3455], [-4.049, -4.0478, -4.0474], [-1.3395, -1.329, -1.3292], [-1.3525, -1.3464, -4.0454], [-9.4207, -9.4264, -1.3501], [-9.4286, -9.4278, -4.0403], [-6.7402, -6.7331, -1.3527], [-4.0279, -6.7362, -1.335], [-1.3408, -4.0483, -9.4193], [-1.3516, -4.0469, -1.3452], [-9.4214, -1.35, -9.4262], [-9.4292, -1.335, -1.3351], [-6.7413, -9.4196, -9.4197], [-1.2305, -6.7991, -9.3078], [-9.4364, -4.1354, -6.7435], [-9.4287, -4.0404, -9.427], [-6.7413, -1.3513, -6.7335], [-6.7334, -9.4272, -6.7358], [-4.0443, -6.7335, -4.0481], [-6.7404, -1.3562, -4.0479], [-4.0225, -9.4186, -1.329], [-4.0384, -9.4308, -4.0467], [-1.3468, -6.7284, -1.3499], [-6.7408, -4.0476, -1.356], [-4.0219, -1.3291, -9.4186], [-4.0373, -1.3442, -1.344], [-1.2762, -9.3554, -9.3558], [-1.3375, -9.4167, -1.3355], [-9.4609, -6.7697, -9.3351], [-6.7332, -6.7358, -9.4279], [-4.0459, -4.0473, -6.7331], [-4.0392, -4.0455, -9.4311], [-1.3472, -1.35, -6.7278], [-1.3373, -1.3355, -9.4168], [-9.4629, -9.3352, -6.7679], [-9.4921, -9.3078, -9.3095], [-6.828, -6.7434, -6.7433], [-6.7384, -9.4314, -1.3464], [-4.0428, -6.728, -9.4263], [-6.7401, -1.3454, -9.4309], [-4.0428, -9.4261, -6.7284], [-4.0284, -9.4167, -9.4167], [-1.2557, -6.7683, -6.7695], [-5.3826, -8.0775, -8.0778], [-2.7021, -5.3867, -8.0867], [0.0014, -2.6897, -8.0774], [-2.6999, -8.0871, -5.3886], [-0.0664, -5.3639, -5.3638], [0.0018, -8.0778, -2.6896], [-8.0566, -5.3641, -8.1457], [-5.3778, -2.6832, -8.085], [-2.666, 0.0268, -8.0704], [-8.0571, -8.1457, -5.3639], [-5.3928, -5.3937, -5.3929], [-2.7099, -2.6891, -5.3841], [-0.0081, -0.0092, -5.3862], [-5.3766, -8.0848, -2.6848], [-2.709, -5.3842, -2.6891], [-0.0059, -2.6847, -2.6835], [-2.6666, -8.0704, 0.0263], [-0.008, -5.3889, -0.0065], [-8.082, -0.0069, -8.087], [-8.0862, -2.6999, -5.3939], [-5.3821, -0.0161, -5.3842], [-8.0868, -5.3932, -2.6997], [-5.3861, -2.6931, -2.693], [-2.6879, 0.0058, -2.6853], [-8.0794, -8.0872, -0.0093], [-5.382, -5.3839, -0.0164], [-2.6872, -2.6855, 0.0054], [0.009, 0.0265, 0.0264], [-8.0768, -0.0167, -2.6894], [-8.0774, -2.6893, -0.0165], [-5.3786, 0.0054, 0.006]]}}}, {"form": 2, "energy, eV": {"r²SCAN": 0.05, "PBEsol": 0.3, "RPBE": 0.1}, "in r²SCAN": {"parts": ["Si vacancy", "Si vacancy", "Si on Ni's site"], "the parts' distances from each other, from an antisite's lattice site": [3.81, 2.33, 2.33], "its vibrations' entropy over form 1's, with thermal expansion, in k": -2.5, "its share of these defects at 300 °C": 0.05}}, {"form": 3, "energy, eV": {"r²SCAN": 0.14, "PBEsol": 0.39, "RPBE": 0.18}, "in r²SCAN": {"parts": ["Si vacancy", "Si vacancy", "Si on Ni's site"], "the parts' distances from each other, from an antisite's lattice site": [4.66, 2.33, 2.33]}}, {"form": 4, "energy, eV": {"r²SCAN": 0.65, "PBEsol": 0.33, "RPBE": 0.41}, "in r²SCAN": {"parts": ["Ni vacancy", "Ni vacancy", "Ni on Si's site"], "the parts' distances from each other, from an antisite's lattice site": [3.81, 2.33, 2.33]}}], "hops, with energies likewise": [{"hop": 1, "from form": 1, "to form": 2, "moves": ["Si goes 2.09 Å along about ⟨1-11⟩, from Si's site to Ni's site"], "saddle, eV": {"r²SCAN": 0.82, "PBEsol": 0.88, "RPBE": 0.71}}, {"hop": 2, "from form": 1, "to form": 4, "moves": ["Ni goes 2.32 Å along about ⟨-111⟩, from Ni's site to Si's site"], "saddle, eV": {"r²SCAN": 1.78, "PBEsol": 1.45, "RPBE": 1.34}, "r²SCAN Vineyard prefactor from form 1, THz": 2700.0}], "directions": {"in any direction": {"the hops in one period of r²SCAN's route, each in some orientation and sense": [2, 2, 1, 1], "limiting hop": {"r²SCAN": 2, "PBEsol": 2, "RPBE": 2}, "migration barrier, eV": {"r²SCAN": 1.78, "PBEsol": 1.45, "RPBE": 1.34, "spread": "0.44 eV, or 29% of their mean size"}, "activation energy, with its formation, eV": {"r²SCAN": 2.92, "PBEsol": 2.98, "RPBE": 2.68, "spread": "0.30 eV, or 11% of their mean size"}, "r²SCAN migration volume": -2.2, "rates": {"r²SCAN unstable mode, i THz": 4.3, "r²SCAN Vineyard prefactor from form 1, in the fixed cell, THz": 2700.0, "doubt": "This prefactor is over a hundred times our hops' median. Higher saddles tend to have larger ones, as they soften more of the vibrations. We haven't tested whether the harmonic approximation holds there, so these rates may be far off.", "prefactor with thermal expansion, as used, THz": 1100.0, "log10 of the passages over one such saddle each way, per second, over the number of defects in the lowest form": {"100 °C": {"r²SCAN": -9.0, "PBEsol": -4.5, "RPBE": -3.1, "spread": 5.9}, "300 °C": {"r²SCAN": -0.6, "PBEsol": 2.3, "RPBE": 3.3, "spread": 3.9}, "400 °C": {"r²SCAN": 1.7, "PBEsol": 4.2, "RPBE": 5.0, "spread": 3.3}}}, "log10 of the defect's own diffusion coefficient at 300 °C, in cm²/s": {"r²SCAN": -16.1, "PBEsol": -13.1, "RPBE": -12.2}, "limiting saddle, in r²SCAN": {"moving atoms": [{"element": "Ni", "off the straight line": 0.14, "neighbours": {"Si": "3 at 2.25, 1 at 2.72, 2 at 2.81"}, "Bader charge": -0.27, "Bader volume": 14.1}], "structure": {"elements, in order": "Si63Ni31", "positions": [[-6.7492, -4.0375, -4.0374], [-4.0515, -6.7256, -6.7259], [-1.3182, -4.1198, -4.1198], [-1.211, -4.1843, -6.6663], [-9.4293, -1.3396, -4.0515], [-9.4296, -1.3051, -6.7301], [-6.7512, -9.4226, -4.0411], [-1.2107, -6.6662, -4.1844], [-9.4294, -4.0518, -1.3389], [-9.46, -4.193, -4.1931], [-6.7376, -1.3433, -1.3431], [-9.4295, -6.7302, -1.305], [-6.7512, -4.0413, -9.4225], [-6.7378, -4.0403, -6.7426], [-4.0372, -1.3499, -4.0419], [-4.0347, -1.3407, -6.7362], [-1.3491, -9.4064, -4.0395], [-1.2861, -9.363, -6.8045], [-9.3986, -6.7595, -4.0176], [-6.7379, -6.7425, -4.0401], [-4.0371, -4.0419, -1.35], [-4.0439, -4.0464, -4.0462], [-1.3346, -1.3639, -1.3641], [-1.3482, -1.351, -4.0602], [-9.4256, -9.4182, -1.3375], [-9.4374, -9.429, -4.0274], [-6.7372, -6.7378, -1.3271], [-4.0345, -6.7362, -1.3407], [-1.3493, -4.0395, -9.4063], [-1.348, -4.0608, -1.3506], [-9.4258, -1.3376, -9.4181], [-9.4374, -1.3601, -1.3599], [-6.7439, -9.4164, -9.4166], [-1.2869, -6.8043, -9.3624], [-9.3989, -4.018, -6.7594], [-9.4374, -4.0274, -9.4287], [-6.7377, -1.3264, -6.738], [-6.7622, -9.3979, -6.7237], [-4.0443, -6.7362, -4.0476], [-6.7377, -1.3396, -4.0384], [-4.0347, -9.4303, -1.3366], [-4.0226, -9.4107, -4.0475], [-1.3602, -6.7312, -1.3444], [-6.7376, -4.0384, -1.3395], [-4.0346, -1.3368, -9.4303], [-4.0372, -1.3463, -1.3463], [-1.2971, -9.3729, -9.3729], [-1.351, -9.4167, -1.3438], [-9.4931, -6.7731, -9.2929], [-6.7622, -6.7237, -9.3982], [-4.0451, -4.0471, -6.736], [-4.0231, -4.0468, -9.411], [-1.3603, -1.3443, -6.731], [-1.3511, -1.3439, -9.4166], [-9.494, -9.2926, -6.7722], [-9.5206, -9.3036, -9.3044], [-6.8248, -6.7239, -6.7239], [-6.7511, -9.4257, -1.3331], [-4.0433, -6.7295, -9.4065], [-6.7517, -1.3325, -9.4255], [-4.0433, -9.4064, -6.7297], [-4.0584, -9.415, -9.415], [-1.1973, -6.8608, -6.8618], [-5.4008, -8.0662, -8.0664], [-2.6772, -5.3974, -8.0547], [-0.0064, -2.6801, -8.0609], [-2.6759, -8.0546, -5.3986], [0.7737, -6.0797, -6.0793], [-0.0063, -8.061, -2.6801], [-8.1027, -5.3694, -8.088], [-5.3902, -2.6829, -8.0919], [-2.6937, 0.0227, -8.0818], [-8.1027, -8.088, -5.3693], [-5.4079, -5.387, -5.3867], [-2.698, -2.7038, -5.3962], [-0.0133, 0.0237, -5.3951], [-5.3895, -8.0919, -2.6835], [-2.6979, -5.3962, -2.7037], [0.0053, -2.7489, -2.7483], [-2.6934, -8.0819, 0.0226], [-0.0133, -5.3961, 0.0248], [-8.0909, 0.0175, -8.0797], [-8.0774, -2.6707, -5.3913], [-5.3845, 0.0135, -5.3832], [-8.0776, -5.391, -2.6705], [-5.3897, -2.6927, -2.6928], [-2.6858, -0.0022, -2.6942], [-8.0898, -8.0798, 0.0163], [-5.3845, -5.3832, 0.0134], [-2.6855, -2.6942, -0.0025], [-0.0007, 0.0064, 0.0066], [-8.0852, -0.0026, -2.6861], [-8.0852, -2.6862, -0.0025], [-5.39, 0.0018, 0.0021]]}}}}, "for reference, copper's vacancy, calculated alike": {"migration barrier, eV": {"r²SCAN": 0.81, "PBEsol": 0.82, "RPBE": 0.69}, "activation energy, with its formation, eV": {"r²SCAN": 1.96, "PBEsol": 2.07, "RPBE": 1.68}}, "run_times": ["r²SCAN relaxation of the crystal, and its stresses in each functional, in our DFT code (3 atoms): 18 s on 16 vCPUs (AMD EPYC).", "r²SCAN relaxation in our DFT code, 5 runs (94 to 96 atoms): 11 to 88 s each on 16 vCPUs (AMD EPYC).", "r²SCAN single point, with a search for lower electronic states, in our DFT code, 7 runs (94 to 96 atoms): 15 to 20 s each on one H200.", "PBEsol single point, with a search for lower electronic states, in our DFT code, 6 runs (94 to 96 atoms): 11 to 17 s each on one H200.", "RPBE single point, with a search for lower electronic states, in our DFT code, 6 runs (94 to 96 atoms): 11 to 17 s each on one H200.", "r²SCAN vibrations in our DFT code, 3 runs (94 to 96 atoms): 13 to 386 s each on one H200.", "search for forms and paths on a learned potential (94 atoms): 2,113 s on 16 vCPUs (AMD EPYC).", "r²SCAN single points on proposed structures in our DFT code, 4 runs (94 atoms): 37 to 253 s each on 16 vCPUs (AMD EPYC).", "r²SCAN climbing-image elastic band in our DFT code, 3 runs (94 atoms): 21 to 33 s each on one H200.", "r²SCAN relaxation in our DFT code (94 atoms): 11 s on one H200.", "PBEsol single point, with a search for lower electronic states, in our DFT code (94 atoms): 14 s on one H100.", "r²SCAN vibrations, for some of the atoms, in our DFT code, 2 runs (94 atoms): 126 to 129 s each on one H100.", "RPBE single point, with a search for lower electronic states, in our DFT code (94 atoms): 15 s on one H100."]}